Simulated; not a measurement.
{"material": "F-43m BP(100) on Pmc2₁ ScAlN₂(010) [wurtzite (10-10)]", "family": "junctions of semiconductors and insulators", "design": {"substrate": "ScAlN2", "film": "BP", "fit": 1}, "method": "One abrupt interface between two stoichiometric slabs in vacuum, at 0 K, with the film strained to the substrate. Indices are on the axes of each space group's standard setting. Each crystal was relaxed beforehand in r²SCAN+rVV10 in VASP. The learned potential PET-MAD ranked its faces and endings, and with D3 chose the arrangement, and but for magnetic metals and some other magnets set the film's thinning and inner displacements and each slab's far face, which DFT holds as they are. r²SCAN+rVV10 in our DFT code (PAW, 480 eV, dipole correction) relaxed up to 6 Å on each side of the interface, and the same atoms of each slab alone, for up to three pairs of endings. The values are those of the pair with the highest work of separation less the cost of its two cuts, which is the potential's less what the bare slabs gain in DFT. Band edges are those of the unstrained bulk crystals in HSE06, plus any spin–orbit shift from r²SCAN in VASP, lined up by the atoms' potentials in each slab's middle, and followed to the interface along any field there.", "check_against_measurements": {"summary": "The valence offsets were compared with published measurements on 103 pairs, whatever face was measured, and the conduction offsets on 40, many of them derived from measured gaps. They were 0.91 and 0.93 eV off (root mean square). Half of the valence offsets were within 0.38 eV, but 19 missed by over 1 eV, and the worst by 3.9 eV. Sorted afterwards, those with a face that is said to be made neutral by a partly filled plane, or with a warning of a field, did no better than predicting no change, and those with a gap of over 6 eV were about 1.2 eV off. The work and the dipole are unchecked. About a fifth of the library was added after this comparison: most of its magnets, ordered alloys and semimetals, every crystal of over 24 atoms, and those with Pr, Nd or a noble gas.", "properties": {"valence offset": {"bar": "missed, with a mean error in a change of 0.92 eV, against a bar of 0.35 and 1.76 for predicting no change", "least_change_taken_as_resolved": "0.95 eV"}, "conduction offset": {"bar": "missed, with a mean error in a change of 0.70 eV, against a bar of 0.35 and 1.42 for predicting no change", "least_change_taken_as_resolved": "0.95 eV"}}}, "known_limit": "Our DFT code often warns that a k-mesh, which is shifted off Γ, lacks the crystal's symmetry. For 107 bulk crystals with that warning, the HSE06 gaps were within 0.1 eV of VASP's. Its effect on the slabs is untested.", "warnings": ["Under this face, ScAlN₂'s ordered cell has planes with unlike shares of Sc and Al, where a random alloy's are alike. So its bare levels and the values belong to this ordering and ending, and needn't be the alloy's.", "ScAlN₂ is a small ordered cell, which stands for a crystal whose mixed atoms are usually disordered. Its gap and band edges may differ from a random one's by a few tenths of an eV.", "Nothing tests how far the two crystals would react in time, or whether this interface could be grown. Other faces, endings or oxygen contents can give very different values."], "caution": "Some of these results are doubtful; see the notes after them.", "substrate": {"formula": "ScAlN2", "space_group": "Pmc2_1", "lattice_lengths_A": [3.322, 5.916, 4.934], "face": "(010)", "cells_in_the_ending": 1, "outer_planes_before_relaxing": "ScN, AlN at 1.0 Å, AlN at 2.8 Å", "on_the_relaxed_bare_face": "each element's outermost atom lies at a depth of 0.0 Å for Sc, 0.0 Å for N and 0.9 Å for Al", "hse06_gap_eV": 4.21, "r2scan_rvv10_gap_without_spin_orbit_coupling_eV": 3.37, "spin_orbit_coupling_included": false, "bare_ionisation_energy_eV": 4.51, "bare_electron_affinity_eV": 0.3}, "film": {"formula": "BP", "space_group": "F-43m", "lattice_lengths_A": [4.527, 4.527, 4.527], "face": "(100)", "cells_in_the_ending": 2, "outer_planes_before_relaxing": "B, P₂ at 1.1 Å, B₂ at 2.3 Å", "on_the_relaxed_bare_face": "each element's outermost atom lies at a depth of 0.0 Å for B and 0.2 Å for P", "note": "The lattice lengths are the unstrained crystal's, and the bare levels the strained film's.", "hse06_gap_eV": 1.95, "r2scan_rvv10_gap_without_spin_orbit_coupling_eV": 1.38, "spin_orbit_coupling_included": false, "bare_ionisation_energy_eV": 5.74, "bare_electron_affinity_eV": 3.79}, "fit": "6 cells of BP(100) on 4 of ScAlN₂(010), with [011] along [100], in 65.6 Å² and 248 atoms; the film is strained by +3.8% and +2.8% in the plane and −1.8% along its normal", "values": {"valence_offset_eV": 2.31, "conduction_offset_eV": 0.05, "work_of_separation_J_per_m2": 2.85, "shortest_distance_across_A": 1.37, "interface_dipole_eV": 3.53, "alignment": "between types I and II, as the two conduction edges are nearly level"}, "standard_errors": {}, "definitions": {"valence_offset_eV": "The film's valence edge less the substrate's.", "conduction_offset_eV": "The film's conduction edge less the substrate's.", "work_of_separation_J_per_m2": "The energy to part the interface into two relaxed slabs, with the film still strained.", "shortest_distance_across_A": "The shortest distance between an atom of the substrate and one of the film.", "interface_dipole_eV": "How far joining raises the film's levels against the substrate's, from where a common vacuum level puts them."}, "search": ["the learned potential PET-MAD, with D3's dispersion, relaxed 32 placings of 2 pairs of endings, and has a work of separation of 2.49 J/m² for this one", "ScAlN₂ ends, before relaxing and in one cell of its face, in ScN, AlN at 1.0 Å, AlN at 2.8 Å", "BP(100) is made neutral by a partly filled outer plane, and ends, before relaxing and in 2 cells of its face, in B, P₂ at 1.1 Å, B₂ at 2.3 Å", "ScAlN₂'s indices are on its ordered cell's axes, and its (010) is the (10-10) face of its parent wurtzite"], "other_endings": ["in the same DFT with BP ending in P, B₂ at 1.1 Å, P₂ at 2.3 Å, which ranks 0.86 J/m² behind: valence offset +1.45 eV, conduction offset −0.81 eV, dipole +3.33 eV and work of separation 1.70 J/m², with a bare ionisation energy of 6.39 eV for BP and P–N nearest across (its joined cell's furthest atom, of P, moved 0.77 Å; less sure, for a field in a slab, next to no gap in the joined cell and states deep in a bare slab's gap)"], "bonding": "shortest distance across 1.37 Å (B–N, the film's atom first); contacts within 1.17 times their covalent radii and 0.7 Å of both atoms' shortest: B–N 3.1 per nm² at 1.37–1.53 Å, P–N 1.5 per nm² at 1.79 Å, P–Sc 7.6 per nm² at 2.54–2.79 Å", "structure": {"cell_A": [[-6.643, 0.0, 0.0], [-3.322, -9.868, 0.0], [0.0, 0.0, 57.6]], "symbols": "Sc N Al N N Al N Sc Sc N Al N N Al N Sc Sc N Al N N Al N Sc Sc N Al N N Al N Sc Sc N Al N N Al N Sc Sc N Al N N Al N Sc Sc N Al N N Al N Sc Sc N Al N N Al N Sc Sc N Al N N Al N Sc Sc N Al N N Al N Sc Sc N Al N N Al N Sc Sc N Al N N Al N Sc Sc N Al N N Al N Sc Sc N Al N N Al N Sc Sc N Al N N Al N Sc Sc N Al N N Al N Sc B P P B B P P B B P P B B P P B B P P B B P P B B P P B B P P B B P P B B P P B B P P B B P P B B P P B B P P B B P P B B P P B B P P B B P P B B P P B B P P B B P P B B P P B B P P B B P P B B P P B B P P B B P P B B P P B B P P B B P P B", "substrate_atoms": 128, "positions_from_the_learned_potential_A": [[-6.65, -4.96, 6.59], [-6.65, -2.07, 6.62], [-4.99, -2.5, 7.46], [-4.99, -4.42, 7.6], [-4.99, -1.96, 9.27], [-4.99, -0.09, 9.39], [-6.65, -4.63, 10.3], [-6.65, -2.46, 10.34], [-6.64, -4.93, 12.41], [-6.64, -2.16, 12.46], [-4.98, -2.56, 13.39], [-4.98, -4.44, 13.51], [-4.98, -1.97, 15.16], [-4.98, -0.09, 15.28], [-6.64, -4.63, 16.2], [-6.64, -2.46, 16.25], [-6.64, -4.93, 18.33], [-6.64, -2.16, 18.38], [-4.98, -2.56, 19.3], [-4.98, -4.44, 19.42], [-4.98, -1.97, 21.07], [-4.98, -0.09, 21.19], [-6.64, -4.63, 22.12], [-6.64, -2.46, 22.17], [-6.64, -4.93, 24.24], [-6.64, -2.2, 24.27], [-4.97, -2.58, 25.18], [-4.94, -4.47, 25.32], [-5.03, -1.95, 26.92], [-5.0, -0.08, 27.0], [-6.64, -4.65, 27.8], [-6.64, -2.65, 27.96], [-3.33, -4.96, 6.59], [-3.33, -2.07, 6.62], [-1.67, -2.5, 7.46], [-1.67, -4.42, 7.6], [-1.67, -1.96, 9.27], [-1.67, -0.09, 9.39], [-3.33, -4.63, 10.3], [-3.33, -2.46, 10.34], [-3.32, -4.93, 12.41], [-3.32, -2.16, 12.46], [-1.66, -2.56, 13.39], [-1.66, -4.44, 13.51], [-1.66, -1.97, 15.16], [-1.66, -0.09, 15.28], [-3.32, -4.63, 16.2], [-3.32, -2.46, 16.25], [-3.32, -4.93, 18.33], [-3.32, -2.16, 18.38], [-1.66, -2.56, 19.3], [-1.66, -4.44, 19.42], [-1.66, -1.97, 21.07], [-1.66, -0.09, 21.19], [-3.32, -4.63, 22.12], [-3.32, -2.46, 22.17], [-3.32, -4.94, 24.2], [-3.32, -2.14, 24.28], [-1.67, -2.58, 25.18], [-1.69, -4.46, 25.31], [-1.61, -1.95, 26.93], [-1.63, -0.08, 27.01], [-3.32, -4.34, 28.07], [-3.32, -2.03, 27.99], [-3.33, -0.03, 6.59], [-6.65, -7.01, 6.62], [-4.99, -7.44, 7.46], [-4.99, -9.36, 7.6], [-4.99, -6.9, 9.27], [-4.99, -5.02, 9.39], [-6.65, -9.56, 10.3], [-6.65, -7.4, 10.34], [-6.64, -9.86, 12.41], [-6.64, -7.09, 12.46], [-4.98, -7.49, 13.39], [-4.98, -9.37, 13.51], [-4.98, -6.9, 15.16], [-4.98, -5.03, 15.28], [-6.64, -9.56, 16.2], [-6.64, -7.4, 16.25], [-6.64, -9.86, 18.33], [-6.64, -7.09, 18.38], [-4.98, -7.49, 19.3], [-4.98, -9.37, 19.42], [-4.98, -6.9, 21.07], [-4.98, -5.03, 21.19], [-6.64, -9.56, 22.12], [-6.64, -7.4, 22.17], [-6.64, -9.83, 24.24], [-6.64, -7.08, 24.35], [-4.94, -7.46, 25.24], [-4.93, -9.33, 25.28], [-4.88, -6.93, 27.1], [-4.99, -5.02, 27.09], [-6.64, -9.6, 27.77], [-6.63, -7.5, 28.06], [-6.65, -0.03, 6.59], [-3.33, -7.01, 6.62], [-8.31, -7.44, 7.46], [-8.31, -9.36, 7.6], [-8.31, -6.9, 9.27], [-8.31, -5.02, 9.39], [-3.33, -9.56, 10.3], [-3.33, -7.4, 10.34], [-3.32, -9.86, 12.41], [-3.32, -7.09, 12.46], [-8.3, -7.49, 13.39], [-8.3, -9.37, 13.51], [-8.3, -6.9, 15.16], [-8.3, -5.03, 15.28], [-3.32, -9.56, 16.2], [-3.32, -7.4, 16.25], [-3.32, -9.86, 18.33], [-3.32, -7.09, 18.38], [-8.3, -7.49, 19.3], [-8.3, -9.37, 19.42], [-8.3, -6.9, 21.07], [-8.3, -5.03, 21.19], [-3.32, -9.56, 22.12], [-3.32, -7.4, 22.17], [-6.64, -0.03, 24.19], [-3.32, -7.06, 24.29], [-8.34, -7.46, 25.24], [-8.35, -9.33, 25.28], [-8.39, -6.93, 27.09], [-8.29, -5.02, 27.09], [-3.32, -9.65, 28.11], [-3.31, -7.4, 28.33], [-3.26, -7.16, 51.01], [-8.14, -7.16, 50.75], [-5.02, -7.16, 50.74], [-8.24, -5.52, 49.56], [-4.92, -5.51, 49.57], [-6.58, -5.53, 48.44], [-6.58, -8.8, 48.44], [-3.26, -7.16, 47.34], [-6.58, -7.16, 47.33], [-8.24, -7.16, 46.23], [-4.92, -7.16, 46.23], [-8.24, -5.52, 45.11], [-4.92, -5.52, 45.11], [-6.58, -5.52, 44.0], [-6.58, -8.81, 44.0], [-6.58, -3.88, 42.89], [-6.58, -7.16, 42.89], [-8.24, -7.16, 41.78], [-4.92, -7.16, 41.78], [-4.92, -8.81, 40.66], [-4.92, -5.52, 40.66], [-6.58, -5.52, 39.55], [-6.58, -8.81, 39.55], [-3.26, -7.16, 38.44], [-6.58, -7.16, 38.44], [-8.24, -7.16, 37.33], [-4.92, -7.16, 37.33], [-8.24, -5.52, 36.22], [-4.92, -5.52, 36.22], [-6.58, -5.51, 35.11], [-6.58, -8.82, 35.11], [-3.26, -7.16, 34.04], [-6.58, -7.16, 34.04], [-8.24, -7.16, 32.96], [-4.91, -7.16, 32.96], [-4.9, -8.79, 31.86], [-8.26, -8.79, 31.85], [-6.58, -5.4, 30.62], [-6.58, -8.91, 30.69], [-6.57, -7.15, 30.54], [-3.26, -0.58, 51.01], [-1.5, -0.58, 50.75], [-5.02, -0.58, 50.74], [-4.92, -8.81, 49.56], [-8.24, -8.8, 49.57], [-3.26, -8.82, 48.44], [-6.58, -2.22, 48.44], [-3.26, -0.58, 47.34], [-6.58, -0.58, 47.33], [-1.6, -0.59, 46.23], [-4.92, -0.59, 46.23], [-4.92, -8.81, 45.11], [-8.24, -8.81, 45.11], [-3.26, -8.81, 44.0], [-6.58, -2.23, 44.0], [-3.26, -7.16, 42.89], [-6.58, -0.59, 42.89], [-1.6, -0.59, 41.78], [-4.92, -0.59, 41.78], [-4.92, -2.23, 40.66], [-8.24, -8.81, 40.66], [-3.26, -8.81, 39.55], [-6.58, -2.23, 39.55], [-3.26, -0.59, 38.44], [-6.58, -0.59, 38.44], [-1.6, -0.59, 37.33], [-4.92, -0.59, 37.33], [-4.92, -8.81, 36.22], [-8.24, -8.81, 36.22], [-3.26, -8.82, 35.11], [-6.58, -2.24, 35.1], [-3.26, -0.6, 33.99], [-6.58, -0.61, 33.98], [-1.62, -0.62, 32.87], [-4.9, -0.62, 32.87], [-4.93, -2.21, 31.65], [-1.6, -2.22, 31.65], [-3.26, -8.65, 30.79], [-6.59, -2.0, 30.48], [-6.6, -0.18, 29.48], [-6.58, -3.87, 51.01], [-4.82, -3.87, 50.75], [-1.69, -3.87, 50.74], [-4.92, -2.23, 49.56], [-1.6, -2.23, 49.57], [-3.26, -2.24, 48.44], [-3.26, -5.51, 48.44], [-6.58, -3.87, 47.34], [-3.26, -3.87, 47.33], [-4.92, -3.87, 46.23], [-1.6, -3.87, 46.23], [-4.92, -2.23, 45.11], [-1.6, -2.23, 45.11], [-3.26, -2.23, 44.0], [-3.26, -5.52, 44.0], [-3.26, -0.59, 42.89], [-3.26, -3.88, 42.89], [-4.92, -3.87, 41.78], [-1.6, -3.87, 41.78], [-8.24, -5.52, 40.66], [-1.6, -2.23, 40.66], [-3.26, -2.23, 39.55], [-3.26, -5.52, 39.55], [-6.58, -3.88, 38.44], [-3.26, -3.88, 38.44], [-4.92, -3.87, 37.33], [-1.6, -3.87, 37.33], [-4.92, -2.23, 36.22], [-1.6, -2.23, 36.22], [-3.26, -2.23, 35.1], [-3.26, -5.5, 35.1], [-6.58, -3.87, 33.97], [-3.26, -3.85, 33.95], [-4.94, -3.85, 32.84], [-1.58, -3.85, 32.84], [-8.27, -5.55, 31.79], [-4.89, -5.55, 31.79], [-3.26, -2.39, 30.53], [-3.26, -5.71, 30.66], [-3.28, -4.19, 29.48]], "relaxed_positions_A": [[-6.65, -4.96, 6.59], [-6.65, -2.07, 6.62], [-4.99, -2.5, 7.46], [-4.99, -4.42, 7.6], [-4.99, -1.96, 9.27], [-4.99, -0.09, 9.39], [-6.65, -4.63, 10.3], [-6.65, -2.46, 10.34], [-6.64, -4.93, 12.41], [-6.64, -2.16, 12.46], [-4.98, -2.56, 13.39], [-4.98, -4.44, 13.51], [-4.98, -1.97, 15.16], [-4.98, -0.09, 15.28], [-6.64, -4.63, 16.2], [-6.64, -2.46, 16.25], [-6.64, -4.93, 18.33], [-6.64, -2.16, 18.38], [-4.98, -2.56, 19.3], [-4.98, -4.44, 19.42], [-4.98, -1.97, 21.07], [-4.98, -0.09, 21.19], [-6.64, -4.63, 22.12], [-6.64, -2.46, 22.17], [-6.65, -4.94, 24.24], [-6.66, -2.19, 24.27], [-4.99, -2.59, 25.19], [-4.98, -4.46, 25.31], [-5.04, -1.94, 26.92], [-4.96, -0.07, 26.93], [-6.56, -4.5, 28.04], [-6.65, -2.33, 28.06], [-3.33, -4.96, 6.59], [-3.33, -2.07, 6.62], [-1.67, -2.5, 7.46], [-1.67, -4.42, 7.6], [-1.67, -1.96, 9.27], [-1.67, -0.09, 9.39], [-3.33, -4.63, 10.3], [-3.33, -2.46, 10.34], [-3.32, -4.93, 12.41], [-3.32, -2.16, 12.46], [-1.66, -2.56, 13.39], [-1.66, -4.44, 13.51], [-1.66, -1.97, 15.16], [-1.66, -0.09, 15.28], [-3.32, -4.63, 16.2], [-3.32, -2.46, 16.25], [-3.32, -4.93, 18.33], [-3.32, -2.16, 18.38], [-1.66, -2.56, 19.3], [-1.66, -4.44, 19.42], [-1.66, -1.97, 21.07], [-1.66, -0.09, 21.19], [-3.32, -4.63, 22.12], [-3.32, -2.46, 22.17], [-3.31, -4.92, 24.24], [-3.32, -2.16, 24.28], [-1.66, -2.59, 25.21], [-1.65, -4.47, 25.4], [-1.65, -1.95, 26.94], [-1.72, -0.08, 26.95], [-3.35, -4.47, 28.0], [-3.34, -2.18, 28.05], [-3.33, -0.03, 6.59], [-6.65, -7.01, 6.62], [-4.99, -7.44, 7.46], [-4.99, -9.36, 7.6], [-4.99, -6.9, 9.27], [-4.99, -5.02, 9.39], [-6.65, -9.56, 10.3], [-6.65, -7.4, 10.34], [-6.64, -9.86, 12.41], [-6.64, -7.09, 12.46], [-4.98, -7.49, 13.39], [-4.98, -9.37, 13.51], [-4.98, -6.9, 15.16], [-4.98, -5.03, 15.28], [-6.64, -9.56, 16.2], [-6.64, -7.4, 16.25], [-6.64, -9.86, 18.33], [-6.64, -7.09, 18.38], [-4.98, -7.49, 19.3], [-4.98, -9.37, 19.42], [-4.98, -6.9, 21.07], [-4.98, -5.03, 21.19], [-6.64, -9.56, 22.12], [-6.64, -7.4, 22.17], [-6.65, -9.84, 24.22], [-6.65, -7.07, 24.32], [-4.97, -7.45, 25.26], [-4.96, -9.32, 25.23], [-4.96, -6.92, 27.1], [-4.95, -5.03, 27.08], [-6.67, -9.63, 27.74], [-6.62, -7.63, 28.18], [-6.65, -0.03, 6.59], [-3.33, -7.01, 6.62], [-8.31, -7.44, 7.46], [-8.31, -9.36, 7.6], [-8.31, -6.9, 9.27], [-8.31, -5.02, 9.39], [-3.33, -9.56, 10.3], [-3.33, -7.4, 10.34], [-3.32, -9.86, 12.41], [-3.32, -7.09, 12.46], [-8.3, -7.49, 13.39], [-8.3, -9.37, 13.51], [-8.3, -6.9, 15.16], [-8.3, -5.03, 15.28], [-3.32, -9.56, 16.2], [-3.32, -7.4, 16.25], [-3.32, -9.86, 18.33], [-3.32, -7.09, 18.38], [-8.3, -7.49, 19.3], [-8.3, -9.37, 19.42], [-8.3, -6.9, 21.07], [-8.3, -5.03, 21.19], [-3.32, -9.56, 22.12], [-3.32, -7.4, 22.17], [-6.65, -0.02, 24.19], [-3.32, -7.03, 24.3], [-8.33, -7.42, 25.28], [-8.35, -9.3, 25.23], [-8.32, -6.91, 27.14], [-8.3, -5.0, 27.21], [-3.35, -9.54, 27.86], [-3.32, -7.3, 28.33], [-3.11, -7.36, 51.01], [-7.99, -7.36, 50.76], [-4.87, -7.36, 50.74], [-8.09, -5.72, 49.57], [-4.77, -5.72, 49.57], [-6.43, -5.73, 48.44], [-6.43, -9.0, 48.44], [-3.11, -7.37, 47.34], [-6.43, -7.36, 47.33], [-8.09, -7.37, 46.23], [-4.77, -7.37, 46.23], [-8.09, -5.72, 45.11], [-4.77, -5.72, 45.11], [-6.43, -5.72, 44.0], [-6.43, -9.01, 44.0], [-6.43, -4.08, 42.89], [-6.43, -7.37, 42.89], [-8.09, -7.37, 41.78], [-4.77, -7.37, 41.78], [-4.77, -9.01, 40.66], [-4.77, -5.72, 40.66], [-6.43, -5.72, 39.56], [-6.43, -9.01, 39.56], [-3.11, -7.37, 38.44], [-6.43, -7.37, 38.44], [-8.09, -7.37, 37.33], [-4.77, -7.37, 37.33], [-8.09, -5.72, 36.22], [-4.77, -5.72, 36.22], [-6.43, -5.72, 35.12], [-6.43, -9.03, 35.1], [-3.11, -7.36, 34.06], [-6.44, -7.37, 34.03], [-8.12, -7.33, 32.95], [-4.75, -7.34, 32.99], [-4.8, -8.88, 31.75], [-8.02, -8.87, 31.73], [-5.91, -4.72, 29.7], [-6.39, -8.24, 30.69], [-6.41, -6.13, 30.97], [-3.11, -0.78, 51.01], [-1.35, -0.79, 50.76], [-4.87, -0.78, 50.74], [-4.77, -9.01, 49.57], [-8.09, -9.01, 49.57], [-3.11, -9.02, 48.44], [-6.43, -2.42, 48.44], [-3.11, -0.79, 47.34], [-6.43, -0.79, 47.33], [-1.45, -0.79, 46.23], [-4.77, -0.79, 46.23], [-4.77, -9.01, 45.11], [-8.09, -9.01, 45.11], [-3.11, -9.01, 44.0], [-6.43, -2.43, 44.0], [-3.11, -7.37, 42.89], [-6.43, -0.79, 42.89], [-1.45, -0.79, 41.78], [-4.77, -0.79, 41.78], [-4.77, -2.43, 40.66], [-8.09, -9.01, 40.66], [-3.11, -9.01, 39.56], [-6.43, -2.43, 39.56], [-3.11, -0.79, 38.44], [-6.43, -0.79, 38.44], [-1.45, -0.79, 37.33], [-4.77, -0.79, 37.33], [-4.77, -9.01, 36.22], [-8.09, -9.01, 36.22], [-3.11, -9.02, 35.1], [-6.43, -2.42, 35.07], [-3.11, -0.79, 33.92], [-6.44, -0.77, 33.9], [-1.47, -0.79, 32.74], [-4.76, -0.75, 32.77], [-4.77, -2.47, 31.73], [-1.49, -2.56, 31.65], [-3.1, -8.71, 30.72], [-6.4, -2.69, 30.61], [-6.56, 0.16, 29.21], [-6.43, -4.07, 51.01], [-4.67, -4.07, 50.76], [-1.54, -4.07, 50.74], [-4.77, -2.43, 49.57], [-1.45, -2.43, 49.57], [-3.11, -2.44, 48.44], [-3.11, -5.71, 48.44], [-6.43, -4.08, 47.34], [-3.11, -4.08, 47.33], [-4.77, -4.08, 46.23], [-1.45, -4.08, 46.23], [-4.77, -2.43, 45.11], [-1.45, -2.43, 45.11], [-3.11, -2.43, 44.0], [-3.11, -5.72, 44.0], [-3.11, -0.79, 42.89], [-3.11, -4.08, 42.89], [-4.77, -4.08, 41.78], [-1.45, -4.08, 41.78], [-8.09, -5.72, 40.66], [-1.45, -2.43, 40.66], [-3.11, -2.43, 39.56], [-3.11, -5.72, 39.56], [-6.43, -4.08, 38.44], [-3.11, -4.08, 38.44], [-4.77, -4.08, 37.33], [-1.45, -4.08, 37.33], [-4.77, -2.43, 36.22], [-1.45, -2.43, 36.22], [-3.11, -2.43, 35.08], [-3.11, -5.71, 35.13], [-6.44, -4.08, 33.98], [-3.1, -4.09, 33.98], [-4.77, -4.1, 32.89], [-1.45, -4.13, 32.85], [-8.02, -5.78, 31.73], [-4.83, -5.79, 31.84], [-3.2, -2.62, 30.55], [-3.16, -5.87, 30.7], [-3.73, -4.43, 29.47]], "largest_force_eV_per_A": 0.06}, "notes_on_the_results": {"warnings": ["The slab of ScAlN₂ carries a field, by which its levels are put 0.13 eV lower at the interface than in its middle. The values are less sure for that.", "BP's bare levels, and so the dipole, are those of its partly filled plane, and may be far from a real surface's. So may the line-up, where the crystals hardly bond.", "The joined cell has rearranged, moving an atom of B in BP by 1.9 Å, and another search could end elsewhere.", "The crystals have begun to react or mix, and the values include that. These atoms have lost at least half of their shortest bonds to their own crystal, and are bonded to the other: 1 B of BP (from P to N)."]}, "run_times": ["structure search with the learned potential PET-MAD and D3 (248 atoms): 663 s on 16 vCPUs (AMD EPYC).", "r²SCAN+rVV10 potentials and edges of a bulk crystal in our DFT code, 2 runs (2 to 8 atoms): 4 to 6 s each on 16 vCPUs (AMD EPYC, Intel Xeon).", "HSE06 band edges of a bulk crystal in our DFT code, 2 runs (2 to 8 atoms): 5 to 7 s each on 16 vCPUs (AMD EPYC, Intel Xeon).", "r²SCAN+rVV10 relaxation of a slab in our DFT code, 6 runs (120 to 248 atoms): 131 to 2,638 s each on 16 vCPUs (AMD EPYC, Intel Xeon).", "r²SCAN+rVV10 single point of a slab in our DFT code, 5 runs (120 to 248 atoms): 31 to 262 s each on 16 vCPUs (AMD EPYC, Intel Xeon)."]}